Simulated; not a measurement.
{"title": "Diffusion of Ta through Mo₂C, as an interstitial", "series": ["Guests in Mo₂C, between the sites", "Ta in conducting carbides, between the sites"], "method": "Plane-wave PAW DFT in our DFT code, in a neutral periodic cell of the ideal crystal, of fixed size, at 0 K, with no zero-point energy or spin–orbit coupling. The learned potential PET-OMat-S 1.0 proposed starting structures, and gives none of the values. r²SCAN relaxed them with quicker settings: a 2×2×2 k-mesh, a smearing of 0.2 eV, coarser grids, larger cores for a host's late metals, and plane waves that fade out around 390 eV. r²SCAN's energies are single points at those structures, on a 6×6×5 mesh (interpolated from a coarser one) with that cutoff at 450 eV and a search for lower electronic and magnetic states, and are extrapolated from a smearing of 0.1 eV to none. PBEsol, RPBE and optB86b-vdW gave single points on the coarse mesh, with spin only where r²SCAN has moments and with those structures stretched to each one's own lattice, and take r²SCAN's correction for the mesh. Tantalum has 13 valence electrons.", "search": "The potential found 26 forms and tried 98 paths between them. r²SCAN then made 24 relaxations, screened the saddles that could matter by single points, and made 16 climbing-image elastic bands, from bent starts. No saddle's vibrations were calculated. The search lets the guest push out a host atom that stays near, but adds no other defect to the ideal crystal. This is diffusion through the perfect lattice, while in a real film grain boundaries are often much faster.", "definitions": "The migration barrier is the highest saddle of the lowest path found on which the guest can travel without end, over the defect's lowest form. The highest saddle over the guest's own element is the solution energy plus the barrier. The guest comes from body-centred cubic Ta. The host's formation energy takes its carbon from diamond. A relaxation volume is by how much the defect would swell the crystal at a fixed shape (which the bulk modulus also assumes), and directions are on the conventional cell's three axes.", "known_errors": "Interstitials' barriers in compounds haven't been checked against measurements. In tests, a final mesh 1.6 times as dense moved 9 barriers by 0.01 eV on average (0.4% of their size, and 0.03 eV at most), and 21 vacancies' formation energies by 0.03 eV on average (1.4% of their size, and 0.13 eV at most). Cells of twice the size moved 14 barriers by 0.09 eV on average (3.0% of their size, and 0.39 eV at most), and 12 vacancies' formation energies by 0.07 eV on average (2.3% of their size, and 0.29 eV at most). VASP in our DFT code's place moved 7 barriers by 0.01 eV on average (0.3% of their size, and 0.02 eV at most), and 4 vacancies' formation energies by 0.01 eV on average (0.3% of their size, and 0.02 eV at most). The search can miss a lower path or form. Of 53 routes that a test searched again, twice as hard and with other potentials, 4 ended with a saddle or a resting form over 0.1 eV lower, and 2 with one that much higher, by up to 23% of the barrier. ", "host": {"name": "Mo₂C", "structure": "anti-α-PbO₂ type", "space_group": "Pbcn (60)", "r²SCAN lattice constants, Å": [4.725, 6.052, 5.209], "r²SCAN bulk modulus, GPa": 308, "supercell": "144 sites, at least 12.05 Å from their images", "formation energy, eV per atom": {"r²SCAN": -0.17, "PBEsol": -0.2, "RPBE": -0.18, "optB86b-vdW": -0.19}, "r²SCAN mean Bader charges, e": {"Mo": 0.8, "C": -1.61}, "r²SCAN chemical potentials, in eV from the pure elements'": {"Mo-rich": {"Mo": 0.0, "C": -0.51}, "C-rich": {"Mo": -0.25, "C": 0.0}}}, "values": {"migration barrier, eV": {"r²SCAN": 1.91, "PBEsol": 1.84, "RPBE": 1.8, "optB86b-vdW": 1.79}, "solution energy, eV": {"r²SCAN": 4.95, "PBEsol": 5.06, "RPBE": 4.98, "optB86b-vdW": 4.86}, "highest saddle over the guest's own element, eV": {"r²SCAN": 6.86, "PBEsol": 6.91, "RPBE": 6.78, "optB86b-vdW": 6.65}, "directions": "That barrier is for travel in all three dimensions.", "with the guest never resting on a host atom's site": {"lowest such form over the lowest of all, eV": {"r²SCAN": 0.88, "PBEsol": 0.82, "RPBE": 0.84, "optB86b-vdW": 0.81}, "migration barrier from that form, eV": {"r²SCAN": 1.02, "PBEsol": 1.05, "RPBE": 0.97, "optB86b-vdW": 1.02}}, "agreement": "r²SCAN, PBEsol, RPBE and optB86b-vdW put the migration barrier from 1.79 to 1.91 eV, a spread of 6% of r²SCAN's value."}, "rates": {"about": "Each is log₁₀ of a rate in s⁻¹, as ν exp(−E/kT) with that functional's energy. ν is 2.5 THz, the frequency in a sine-shaped well of the limiting hop's r²SCAN height, length and mass. That leaves out the entropy and the number of equivalent hops, which can add two or more decades, and an error of 0.1 eV is 0.75 decades at 400 °C.", "one interstitial's passages over the highest saddle": {"100 °C": {"r²SCAN": -13.3, "PBEsol": -12.5, "RPBE": -11.9, "optB86b-vdW": -11.8}, "400 °C": {"r²SCAN": -1.9, "PBEsol": -1.4, "RPBE": -1.1, "optB86b-vdW": -1.0}, "800 °C": {"r²SCAN": 3.5, "PBEsol": 3.8, "RPBE": 3.9, "optB86b-vdW": 4.0}}}, "the lowest form, in r²SCAN": {"form": "The guest is on a site of Mo, 0.06 Å from its centre. Empty or shared site: Mo (3.0 Å from the guest). An atom of Mo (3.2 Å from the guest) lies off the sites, 2.23 Å from an atom of C. An atom of Mo (3.2 Å from the guest) lies off the sites, 2.24 Å from an atom of C.", "guest's nearest atoms' distances, Å": {"C": [2.12, 2.13, 2.14]}, "guest's Bader charge, e": 1.41, "guest's Bader volume, Å³": 13.3, "guest's moment, μB": 0.0, "relaxation volume, Å³": 18.4, "atoms around the guest (x y z from it, Å)": "C -1.07 -1.58 -0.92; C 1.28 1.47 -0.87; C 1.25 -0.02 1.74; Mo -2.31 1.50 0.90; Mo -2.33 -1.56 0.93; Mo -2.65 -0.13 -1.33; Mo 2.46 1.47 0.86; Mo 2.43 -1.57 0.84; Mo 0.06 1.47 2.63; Mo 0.10 3.02 0.00; Mo 2.50 -0.01 -1.77; Mo 0.09 -1.57 2.63; Mo 0.19 1.65 -2.66; Mo 0.10 -3.14 0.08; Mo 0.61 -2.07 -2.30; Mo -1.03 -0.56 -3.02"}, "the highest saddle, in r²SCAN": {"on a hop in which": "the guest moves 1.79 Å and an atom of Mo moves 1.36 Å", "guest's nearest atoms' distances, Å": {"C": [2.24, 2.31, 2.82], "Mo": [2.37, 2.4, 2.44, 2.77, 2.82, 2.82, 2.9]}, "guest's Bader charge, e": 0.85, "guest's Bader volume, Å³": 13.4, "guest's moment, μB": 0.0, "relaxation volume, Å³": 20.3, "atoms around the guest (x y z from it, Å)": "C -2.03 0.15 0.93; C 0.25 1.64 -1.61; Mo 2.01 0.40 -1.18; Mo -1.32 -1.98 0.27; Mo -1.17 2.14 0.08; Mo 1.51 -1.40 1.86; Mo -0.89 0.14 2.67; C 2.68 0.13 0.88; Mo -0.79 0.15 -2.71; Mo 1.54 1.69 1.79; C -1.98 -1.32 -1.70; C 0.38 -2.97 1.00; Mo 1.48 -2.77 -0.80; Mo -3.19 0.13 -0.80; C 0.36 3.24 0.94"}, "path": {"about": "Energies here are r²SCAN's with the quicker settings, over form A, which is the lowest with the final ones. These hops can be repeated without end, and each round advances the guest by 3.03 Å along [0 1 0] on average.", "forms": {"A": {"energy, eV": 0.0, "form": "The guest is on a site of Mo, 0.06 Å from its centre. Empty or shared site: Mo (3.0 Å from the guest). An atom of Mo (3.2 Å from the guest) lies off the sites, 2.23 Å from an atom of C. An atom of Mo (3.2 Å from the guest) lies off the sites, 2.24 Å from an atom of C."}, "B": {"energy, eV": 0.15, "form": "The guest is on a site of Mo, 0.12 Å from its centre. Empty or shared site: Mo (3.1 Å from the guest). An atom of Mo (2.7 Å from the guest) lies off the sites, 2.25 Å from an atom of C. An atom of Mo (4.2 Å from the guest) lies off the sites, 2.24 Å from an atom of C."}, "C": {"energy, eV": 0.09, "form": "The guest is on a site of Mo, 0.02 Å from its centre. Empty or shared site: Mo (4.2 Å from the guest). An atom of Mo (2.8 Å from the guest) lies off the sites, 2.22 Å from an atom of C. An atom of Mo (5.0 Å from the guest) lies off the sites, 2.24 Å from an atom of C."}, "D": {"energy, eV": 0.32, "form": "The guest is on a site of Mo, 0.21 Å from its centre. Empty or shared site: Mo (3.2 Å from the guest). An atom of Mo (2.6 Å from the guest) lies off the sites, 2.24 Å from an atom of C. An atom of Mo (3.8 Å from the guest) lies off the sites, 2.23 Å from an atom of C."}, "E": {"energy, eV": 1.06, "form": "The guest lies off the sites, 1.62 Å from the nearest. Empty or shared site: Mo (1.6 Å from the guest). An atom of Mo (2.4 Å from the guest) lies off the sites, 2.23 Å from an atom of C."}, "F": {"energy, eV": 0.87, "form": "The guest lies off the sites, 0.8 Å from the nearest. Empty or shared site: Mo (0.8 Å from the guest). An atom of Mo (2.4 Å from the guest) lies off the sites, 2.26 Å from an atom of C."}, "G": {"energy, eV": 0.45, "form": "The guest is on a site of Mo, 0.07 Å from its centre. Empty or shared site: Mo (4.3 Å from the guest). An atom of Mo (2.8 Å from the guest) lies off the sites, 2.25 Å from an atom of C. An atom of Mo (5.1 Å from the guest) lies off the sites, 2.05 Å from an atom of C."}, "H": {"energy, eV": 0.3, "form": "The guest is on a site of Mo, 0.15 Å from its centre. Empty or shared site: Mo (3.1 Å from the guest). An atom of Mo (2.7 Å from the guest) lies off the sites, 2.31 Å from an atom of Mo. An atom of Mo (3.5 Å from the guest) lies off the sites, 2.05 Å from an atom of C."}}, "hops": [{"from": "A", "to": "B", "in which": "an atom of Mo moves 1.76 Å and an atom of Mo moves 1.33 Å", "top, eV": 0.76}, {"from": "B", "to": "C", "in which": "an atom of Mo moves 1.69 Å and an atom of Mo moves 1.26 Å", "top, eV": 0.92}, {"from": "C", "to": "D", "in which": "an atom of Mo moves 0.8 Å", "top, eV": 0.48}, {"from": "D", "to": "E", "in which": "an atom of Mo moves 1.89 Å and the guest moves 1.43 Å", "top, eV": 1.57}, {"from": "E", "to": "F", "in which": "the guest moves 1.79 Å and an atom of Mo moves 1.36 Å", "top, eV": 1.88}, {"from": "F", "to": "G", "in which": "an atom of Mo moves 1.24 Å", "top, eV": 0.92}, {"from": "G", "to": "H", "in which": "an atom of Mo moves 0.78 Å", "top, eV": 0.6}, {"from": "H", "to": "A", "in which": "an atom of Mo moves 1.13 Å and an atom of Mo moves 0.94 Å", "top, eV": 0.69}]}, "run_times": ["r²SCAN relaxation of the perfect supercell, in our DFT code (144 atoms): 133 s on 16 vCPUs (AMD EPYC).", "r²SCAN single points at the full cutoff, on the fine mesh with a search for lower electronic states, and on the coarse mesh, in our DFT code, 6 runs (144 to 145 atoms): 567 to 3,115 s each on 32 vCPUs (AMD EPYC, AMD EPYC 9755, Intel Xeon).", "single points in PBEsol, RPBE, optB86b-vdW, in our DFT code, 2 runs (144 to 145 atoms): 395 to 1,792 s each on 8 vCPUs (AMD EPYC, AMD EPYC 9755).", "relaxations of a reference crystal or molecule in each functional, in our DFT code, 8 runs (1 to 12 atoms): 5 to 66 s each on 8 vCPUs (AMD EPYC, Intel Xeon).", "a search for forms and paths with the learned potential PET-OMat-S 1.0, which only proposes structures, 2 runs (145 atoms): 1,084 to 1,367 s each on 8 vCPUs (AMD EPYC, Intel Xeon).", "a stretch of the search for the lowest path, which is many r²SCAN relaxations and elastic bands, in our DFT code, 6 runs (145 atoms): 964 to 3,856 s each on 16 vCPUs (AMD EPYC, Intel Xeon)."]}